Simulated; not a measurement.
{"material": "Fm-3m LiBr(110) on Cmcm Ca₃VN₃(001)", "family": "junctions of semiconductors and insulators", "design": {"substrate": "Ca3VN3", "film": "LiBr", "fit": 1}, "method": "One abrupt interface between two stoichiometric slabs in vacuum, at 0 K, with the film strained to the substrate. Indices are on the axes of each space group's standard setting. Each crystal was relaxed beforehand in r²SCAN+rVV10 in VASP. The learned potential PET-MAD ranked its faces and endings, and with D3 chose the arrangement, and but for magnetic metals and some other magnets set the film's thinning and inner displacements and each slab's far face, which DFT holds as they are. r²SCAN+rVV10 in our DFT code (PAW, 480 eV, dipole correction) relaxed up to 6 Å on each side of the interface, and the same atoms of each slab alone, for up to three pairs of endings. The values are those of the pair with the highest work of separation less the cost of its two cuts, which is the potential's less what the bare slabs gain in DFT. Band edges are those of the unstrained bulk crystals in HSE06, plus any spin–orbit shift from r²SCAN in VASP, lined up by the atoms' potentials in each slab's middle, and followed to the interface along any field there.", "check_against_measurements": {"summary": "The valence offsets were compared with published measurements on 103 pairs, whatever face was measured, and the conduction offsets on 40, many of them derived from measured gaps. They were 0.91 and 0.93 eV off (root mean square). Half of the valence offsets were within 0.38 eV, but 19 missed by over 1 eV, and the worst by 3.9 eV. Sorted afterwards, those with a face that is said to be made neutral by a partly filled plane, or with a warning of a field, did no better than predicting no change, and those with a gap of over 6 eV were about 1.2 eV off. The work and the dipole are unchecked. About a fifth of the library was added after this comparison: most of its magnets, ordered alloys and semimetals, every crystal of over 24 atoms, and those with Pr, Nd or a noble gas.", "properties": {"valence offset": {"bar": "missed, with a mean error in a change of 0.92 eV, against a bar of 0.35 and 1.76 for predicting no change", "least_change_taken_as_resolved": "0.95 eV"}, "conduction offset": {"bar": "missed, with a mean error in a change of 0.70 eV, against a bar of 0.35 and 1.42 for predicting no change", "least_change_taken_as_resolved": "0.95 eV"}}}, "known_limit": "Our DFT code often warns that a k-mesh, which is shifted off Γ, lacks the crystal's symmetry. For 107 bulk crystals with that warning, the HSE06 gaps were within 0.1 eV of VASP's. Its effect on the slabs is untested.", "warnings": ["Nothing tests how far the two crystals would react in time, or whether this interface could be grown. Other faces, endings or oxygen contents can give very different values."], "caution": "Some of these results are doubtful; see the notes after them.", "substrate": {"formula": "Ca3VN3", "space_group": "Cmcm", "lattice_lengths_A": [8.495, 10.317, 5.046], "face": "(001)", "cells_in_the_ending": 1, "outer_planes_before_relaxing": "Ca₃VN₃, Ca₃VN₃ at 2.5 Å", "on_the_relaxed_bare_face": "each element's outermost atom lies at a depth of 0.0 Å for V, 0.0 Å for Ca and 0.1 Å for N", "hse06_gap_eV": 1.91, "r2scan_rvv10_gap_without_spin_orbit_coupling_eV": 1.05, "spin_orbit_coupling_included": false, "bare_ionisation_energy_eV": 4.06, "bare_electron_affinity_eV": 2.16}, "film": {"formula": "LiBr", "space_group": "Fm-3m", "lattice_lengths_A": [5.442, 5.442, 5.442], "face": "(110)", "cells_in_the_ending": 1, "outer_planes_before_relaxing": "LiBr, LiBr at 1.9 Å", "on_the_relaxed_bare_face": "each element's outermost atom lies at a depth of 0.0 Å for Br and 0.4 Å for Li", "note": "The lattice lengths are the unstrained crystal's, and the bare levels the strained film's.", "hse06_gap_eV": 6.13, "r2scan_rvv10_gap_without_spin_orbit_coupling_eV": 5.91, "spin_orbit_coupling_included": true, "bare_ionisation_energy_eV": 7.36, "bare_electron_affinity_eV": 1.23}, "fit": "4 cells of LiBr(110) on 2 of Ca₃VN₃(001), with [1-12] along [1-10], in 87.7 Å² and 206 atoms; the film is strained by +4.8% and −0.1% in the plane and −1.0% along its normal", "values": {"valence_offset_eV": -2.93, "conduction_offset_eV": 1.3, "work_of_separation_J_per_m2": 0.69, "shortest_distance_across_A": 2.01, "interface_dipole_eV": 0.37, "alignment": "straddling (type I), with the lower conduction edge in Ca₃VN₃ and the higher valence edge in Ca₃VN₃"}, "standard_errors": {}, "definitions": {"valence_offset_eV": "The film's valence edge less the substrate's.", "conduction_offset_eV": "The film's conduction edge less the substrate's.", "work_of_separation_J_per_m2": "The energy to part the interface into two relaxed slabs, with the film still strained.", "shortest_distance_across_A": "The shortest distance between an atom of the substrate and one of the film.", "interface_dipole_eV": "How far joining raises the film's levels against the substrate's, from where a common vacuum level puts them."}, "search": ["the learned potential PET-MAD, with D3's dispersion, relaxed 32 placings, and has a work of separation of 0.90 J/m² for this one", "Ca₃VN₃ ends, before relaxing and in one cell of its face, in Ca₃VN₃, Ca₃VN₃ at 2.5 Å", "LiBr ends, before relaxing and in one cell of its face, in LiBr, LiBr at 1.9 Å"], "other_endings": [], "bonding": "shortest distance across 2.01 Å (Li–N, the film's atom first); contacts within 1.17 times their covalent radii and 0.7 Å of both atoms' shortest: Li–N 3.4 per nm² at 2.01–2.22 Å, Li–V 1.1 per nm² at 2.86 Å, Br–Ca 5.7 per nm² at 2.87–3.02 Å", "structure": {"cell_A": [[6.682, 0.0, 0.0], [-2.565, 13.117, 0.0], [0.0, 0.0, 53.76]], "symbols": "Ca Ca Ca V N N N Ca Ca Ca V N N N Ca Ca Ca V N N N Ca Ca Ca V N N N Ca Ca Ca V N N N Ca Ca Ca V N N N Ca Ca Ca V N N N Ca Ca Ca V N N N Ca Ca Ca V N N N Ca Ca Ca V N N N Ca Ca Ca V N N N Ca Ca Ca V N N N Ca Ca Ca V N N N Ca Ca Ca V N N N Ca Ca Ca V N N N Ca Ca Ca V N N N Ca Ca Ca V N N N Ca Ca Ca V N N N Li Br Li Br Li Br Li Br Li Br Li Br Li Br Li Br Li Br Li Br Li Br Li Br Li Br Li Br Li Br Li Br Li Br Li Br Li Br Li Br Li Br Li Br Li Br Li Br Li Br Li Br Li Br Li Br Li Br Li Br Li Br Li Br Li Br Li Br Li Br Li Br Li Br Li Br Li Br Li Br", "substrate_atoms": 126, "positions_from_the_learned_potential_A": [[-0.47, 5.9, 6.91], [0.59, 2.57, 7.0], [2.99, 5.48, 7.0], [4.24, 2.01, 6.94], [5.64, 0.85, 7.05], [2.62, 1.21, 6.99], [4.72, 3.75, 6.99], [5.8, 0.73, 9.45], [4.77, 3.93, 9.42], [2.46, 1.13, 9.42], [1.12, 4.58, 9.38], [-0.28, 5.74, 9.38], [2.74, 5.37, 9.42], [0.66, 2.84, 9.42], [-0.42, 5.85, 11.9], [0.63, 2.64, 11.9], [2.93, 5.44, 11.9], [4.27, 1.99, 11.9], [5.67, 0.83, 11.9], [2.65, 1.19, 11.9], [4.74, 3.73, 11.9], [5.82, 0.71, 14.43], [4.77, 3.92, 14.43], [2.47, 1.12, 14.43], [1.13, 4.57, 14.43], [-0.27, 5.72, 14.43], [2.75, 5.36, 14.43], [0.66, 2.83, 14.43], [-0.42, 5.85, 16.95], [0.63, 2.64, 16.95], [2.93, 5.44, 16.95], [4.27, 1.99, 16.95], [5.67, 0.83, 16.95], [2.65, 1.19, 16.95], [4.74, 3.73, 16.95], [5.82, 0.71, 19.47], [4.77, 3.92, 19.47], [2.47, 1.12, 19.47], [1.13, 4.57, 19.47], [-0.27, 5.72, 19.47], [2.75, 5.36, 19.47], [0.66, 2.83, 19.47], [-0.42, 5.85, 22.0], [0.63, 2.64, 22.0], [2.93, 5.44, 22.0], [4.27, 1.99, 22.0], [5.67, 0.83, 22.0], [2.65, 1.19, 22.0], [4.74, 3.73, 22.0], [5.81, 0.74, 24.43], [4.78, 3.94, 24.44], [2.46, 1.1, 24.47], [1.13, 4.57, 24.47], [-0.28, 5.72, 24.5], [2.76, 5.36, 24.46], [0.67, 2.82, 24.48], [-0.39, 5.88, 26.98], [0.62, 2.6, 26.86], [2.99, 5.49, 26.84], [4.28, 2.04, 27.25], [5.61, 0.91, 26.82], [2.7, 1.25, 26.97], [4.72, 3.7, 26.84], [-1.75, 12.45, 6.91], [-0.69, 9.13, 7.0], [1.7, 12.04, 7.0], [2.96, 8.56, 6.94], [4.36, 7.41, 7.05], [1.33, 7.77, 6.99], [3.43, 10.31, 6.99], [4.52, 7.29, 9.45], [3.49, 10.49, 9.42], [1.18, 7.68, 9.42], [-0.16, 11.14, 9.38], [-1.56, 12.29, 9.38], [1.45, 11.92, 9.42], [-0.62, 9.4, 9.42], [-1.7, 12.41, 11.9], [-0.66, 9.19, 11.9], [1.65, 12.0, 11.9], [2.99, 8.54, 11.9], [4.39, 7.39, 11.9], [1.36, 7.75, 11.9], [3.45, 10.29, 11.9], [4.54, 7.27, 14.43], [3.49, 10.48, 14.43], [1.18, 7.68, 14.43], [-0.15, 11.13, 14.43], [-1.55, 12.28, 14.43], [1.47, 11.92, 14.43], [-0.62, 9.38, 14.43], [-1.7, 12.41, 16.95], [-0.66, 9.19, 16.95], [1.65, 12.0, 16.95], [2.99, 8.54, 16.95], [4.39, 7.39, 16.95], [1.36, 7.75, 16.95], [3.45, 10.29, 16.95], [4.54, 7.27, 19.47], [3.49, 10.48, 19.47], [1.18, 7.68, 19.47], [-0.15, 11.13, 19.47], [-1.55, 12.28, 19.47], [1.47, 11.92, 19.47], [-0.62, 9.38, 19.47], [-1.7, 12.41, 22.0], [-0.66, 9.19, 22.0], [1.65, 12.0, 22.0], [2.99, 8.54, 22.0], [4.39, 7.39, 22.0], [1.36, 7.75, 22.0], [3.45, 10.29, 22.0], [4.55, 7.32, 24.47], [3.44, 10.49, 24.5], [1.21, 7.65, 24.44], [-0.19, 11.14, 24.54], [-1.6, 12.29, 24.52], [1.42, 11.96, 24.5], [-0.62, 9.39, 24.5], [-1.88, 12.38, 27.0], [-0.5, 9.09, 26.92], [1.6, 12.13, 26.88], [2.99, 8.54, 26.95], [4.43, 7.41, 27.07], [1.44, 7.66, 26.81], [3.26, 10.34, 27.07], [5.57, 0.74, 46.46], [0.82, 12.21, 46.85], [1.98, 10.58, 45.16], [4.17, 12.21, 44.91], [5.57, 0.74, 42.92], [0.82, 12.2, 43.01], [1.98, 10.57, 41.14], [4.16, 12.21, 41.14], [5.57, 0.73, 39.23], [0.82, 12.21, 39.23], [1.98, 10.57, 37.33], [4.16, 12.21, 37.33], [5.57, 0.73, 35.42], [0.82, 12.21, 35.42], [1.97, 10.6, 33.65], [4.18, 12.17, 33.52], [5.56, 0.59, 31.81], [0.9, 12.22, 31.61], [3.16, 10.3, 29.13], [-2.34, 12.44, 29.82], [3.26, 4.01, 46.46], [1.07, 2.37, 46.85], [2.23, 0.74, 45.16], [4.42, 2.37, 44.91], [3.26, 4.01, 42.92], [1.08, 2.37, 43.01], [2.23, 0.73, 41.14], [4.42, 2.37, 41.14], [3.26, 4.01, 39.23], [1.08, 2.37, 39.23], [2.23, 0.73, 37.33], [4.42, 2.37, 37.33], [3.26, 4.01, 35.42], [1.08, 2.37, 35.42], [2.25, 0.64, 33.7], [4.45, 2.45, 33.47], [3.22, 4.01, 31.83], [1.11, 2.32, 31.78], [2.32, 0.77, 30.17], [4.38, 2.27, 29.84], [0.95, 7.29, 46.46], [5.44, 5.65, 46.85], [-0.08, 4.02, 45.16], [2.11, 5.65, 44.91], [0.95, 7.29, 42.92], [5.45, 5.65, 43.01], [-0.08, 4.01, 41.14], [2.11, 5.65, 41.14], [0.95, 7.29, 39.23], [5.45, 5.65, 39.23], [-0.08, 4.01, 37.33], [2.11, 5.65, 37.33], [0.95, 7.29, 35.42], [5.45, 5.65, 35.42], [-0.04, 4.0, 33.87], [1.98, 5.72, 33.29], [0.87, 7.61, 31.66], [5.16, 5.81, 31.26], [-0.43, 3.76, 30.53], [1.3, 4.57, 28.96], [-1.36, 10.57, 46.46], [3.13, 8.93, 46.85], [4.29, 7.3, 45.16], [-0.21, 8.93, 44.91], [-1.37, 10.57, 42.92], [3.14, 8.93, 43.01], [4.29, 7.29, 41.14], [-0.21, 8.93, 41.14], [-1.36, 10.57, 39.23], [3.14, 8.93, 39.23], [4.29, 7.29, 37.33], [-0.21, 8.93, 37.33], [-1.36, 10.57, 35.42], [3.14, 8.93, 35.42], [4.25, 7.36, 33.62], [-0.24, 8.94, 33.49], [-1.27, 10.62, 31.71], [3.12, 8.94, 31.35], [4.44, 7.59, 29.36], [-0.25, 9.13, 29.76]], "relaxed_positions_A": [[-0.47, 5.9, 6.91], [0.59, 2.57, 7.0], [2.99, 5.48, 7.0], [4.24, 2.01, 6.94], [5.64, 0.85, 7.05], [2.62, 1.21, 6.99], [4.72, 3.75, 6.99], [5.8, 0.73, 9.45], [4.77, 3.93, 9.42], [2.46, 1.13, 9.42], [1.12, 4.58, 9.38], [-0.28, 5.74, 9.38], [2.74, 5.37, 9.42], [0.66, 2.84, 9.42], [-0.42, 5.85, 11.9], [0.63, 2.64, 11.9], [2.93, 5.44, 11.9], [4.27, 1.99, 11.9], [5.67, 0.83, 11.9], [2.65, 1.19, 11.9], [4.74, 3.73, 11.9], [5.82, 0.71, 14.43], [4.77, 3.92, 14.43], [2.47, 1.12, 14.43], [1.13, 4.57, 14.43], [-0.27, 5.72, 14.43], [2.75, 5.36, 14.43], [0.66, 2.83, 14.43], [-0.42, 5.85, 16.95], [0.63, 2.64, 16.95], [2.93, 5.44, 16.95], [4.27, 1.99, 16.95], [5.67, 0.83, 16.95], [2.65, 1.19, 16.95], [4.74, 3.73, 16.95], [5.82, 0.71, 19.47], [4.77, 3.92, 19.47], [2.47, 1.12, 19.47], [1.13, 4.57, 19.47], [-0.27, 5.72, 19.47], [2.75, 5.36, 19.47], [0.66, 2.83, 19.47], [-0.42, 5.85, 22.0], [0.63, 2.64, 22.0], [2.93, 5.44, 22.0], [4.27, 1.99, 22.0], [5.67, 0.83, 22.0], [2.65, 1.19, 22.0], [4.74, 3.73, 22.0], [5.81, 0.73, 24.46], [4.77, 3.9, 24.5], [2.47, 1.12, 24.54], [1.14, 4.57, 24.52], [-0.26, 5.72, 24.53], [2.76, 5.38, 24.51], [0.69, 2.83, 24.51], [-0.4, 5.82, 27.04], [0.54, 2.6, 26.94], [3.03, 5.43, 26.94], [4.24, 2.02, 26.97], [5.61, 0.87, 26.81], [2.59, 1.12, 27.21], [4.8, 3.74, 26.92], [-1.75, 12.45, 6.91], [-0.69, 9.13, 7.0], [1.7, 12.04, 7.0], [2.96, 8.56, 6.94], [4.36, 7.41, 7.05], [1.33, 7.77, 6.99], [3.43, 10.31, 6.99], [4.52, 7.29, 9.45], [3.49, 10.49, 9.42], [1.18, 7.68, 9.42], [-0.16, 11.14, 9.38], [-1.56, 12.29, 9.38], [1.45, 11.92, 9.42], [-0.62, 9.4, 9.42], [-1.7, 12.41, 11.9], [-0.66, 9.19, 11.9], [1.65, 12.0, 11.9], [2.99, 8.54, 11.9], [4.39, 7.39, 11.9], [1.36, 7.75, 11.9], [3.45, 10.29, 11.9], [4.54, 7.27, 14.43], [3.49, 10.48, 14.43], [1.18, 7.68, 14.43], [-0.15, 11.13, 14.43], [-1.55, 12.28, 14.43], [1.47, 11.92, 14.43], [-0.62, 9.38, 14.43], [-1.7, 12.41, 16.95], [-0.66, 9.19, 16.95], [1.65, 12.0, 16.95], [2.99, 8.54, 16.95], [4.39, 7.39, 16.95], [1.36, 7.75, 16.95], [3.45, 10.29, 16.95], [4.54, 7.27, 19.47], [3.49, 10.48, 19.47], [1.18, 7.68, 19.47], [-0.15, 11.13, 19.47], [-1.55, 12.28, 19.47], [1.47, 11.92, 19.47], [-0.62, 9.38, 19.47], [-1.7, 12.41, 22.0], [-0.66, 9.19, 22.0], [1.65, 12.0, 22.0], [2.99, 8.54, 22.0], [4.39, 7.39, 22.0], [1.36, 7.75, 22.0], [3.45, 10.29, 22.0], [4.55, 7.27, 24.52], [3.46, 10.46, 24.56], [1.23, 7.64, 24.5], [-0.18, 11.11, 24.6], [-1.57, 12.25, 24.56], [1.44, 11.89, 24.52], [-0.62, 9.37, 24.54], [-1.84, 12.46, 27.08], [-0.52, 9.07, 26.99], [1.63, 12.11, 26.96], [3.0, 8.52, 27.08], [4.44, 7.38, 27.17], [1.43, 7.67, 26.9], [3.33, 10.32, 27.16], [5.52, 0.84, 46.66], [0.76, 12.31, 47.06], [1.93, 10.68, 45.37], [4.11, 12.32, 45.11], [5.51, 0.84, 43.12], [0.77, 12.31, 43.22], [1.92, 10.67, 41.34], [4.11, 12.31, 41.34], [5.52, 0.83, 39.44], [0.77, 12.31, 39.44], [1.92, 10.67, 37.53], [4.11, 12.31, 37.53], [5.52, 0.83, 35.63], [0.77, 12.31, 35.63], [1.93, 10.73, 33.57], [4.12, 12.29, 33.73], [5.5, 0.78, 31.82], [0.84, 12.35, 31.84], [3.38, 10.31, 29.2], [-2.36, 12.57, 29.93], [3.21, 4.12, 46.66], [1.01, 2.47, 47.06], [2.18, 0.84, 45.37], [4.36, 2.48, 45.11], [3.2, 4.12, 43.12], [1.02, 2.47, 43.22], [2.18, 0.83, 41.34], [4.36, 2.47, 41.34], [3.21, 4.11, 39.44], [1.02, 2.47, 39.44], [2.18, 0.83, 37.53], [4.36, 2.47, 37.53], [3.21, 4.11, 35.63], [1.02, 2.47, 35.63], [2.24, 0.73, 33.66], [4.35, 2.54, 33.86], [3.14, 3.92, 32.01], [0.96, 2.48, 32.02], [2.51, 1.13, 29.22], [4.3, 2.47, 30.27], [0.89, 7.4, 46.66], [5.38, 5.75, 47.06], [-0.13, 4.12, 45.37], [2.05, 5.76, 45.11], [0.89, 7.4, 43.12], [5.39, 5.75, 43.22], [-0.13, 4.11, 41.34], [2.05, 5.75, 41.34], [0.89, 7.39, 39.44], [5.39, 5.75, 39.44], [-0.13, 4.11, 37.53], [2.05, 5.75, 37.53], [0.89, 7.39, 35.63], [5.39, 5.75, 35.63], [-0.08, 4.03, 33.93], [1.97, 5.82, 33.52], [0.73, 7.75, 31.73], [5.21, 6.0, 31.42], [-0.49, 3.89, 30.59], [1.31, 4.59, 29.08], [-1.42, 10.68, 46.66], [3.07, 9.03, 47.06], [4.24, 7.4, 45.37], [-0.26, 9.04, 45.11], [-1.42, 10.68, 43.12], [3.08, 9.03, 43.22], [4.24, 7.39, 41.34], [-0.26, 9.03, 41.34], [-1.42, 10.67, 39.44], [3.08, 9.03, 39.44], [4.24, 7.39, 37.53], [-0.26, 9.03, 37.53], [-1.42, 10.67, 35.63], [3.08, 9.03, 35.63], [4.13, 7.52, 33.53], [-0.31, 9.05, 33.69], [-1.29, 10.89, 31.79], [3.01, 9.07, 31.59], [4.43, 7.58, 29.38], [-0.38, 9.34, 29.85]], "largest_force_eV_per_A": 0.054}, "notes_on_the_results": {"warnings": ["Alone, the slab of Ca₃VN₃ has states deep in its gap, as a face that isn't fully reconstructed does. Its bare levels, the dipole and the work may therefore be far from a real surface's, and so may the line-up where the crystals hardly bond.", "The joined cell has rearranged, moving an atom of Li in LiBr by 1.7 Å, and another search could end elsewhere.", "The crystals have begun to react or mix, and the values include that. These atoms have lost at least half of their shortest bonds to their own crystal, and are bonded to the other: 1 Br of LiBr (from Li to Ca)."]}, "run_times": ["structure search with the learned potential PET-MAD and D3 (206 atoms): 288 s on 16 vCPUs (AMD EPYC).", "r²SCAN+rVV10 potentials and edges of a bulk crystal in our DFT code, 2 runs (2 to 14 atoms): 5 s each on 16 vCPUs (AMD EPYC).", "HSE06 band edges of a bulk crystal in our DFT code, 2 runs (2 to 14 atoms): 5 to 10 s each on 16 vCPUs (AMD EPYC).", "r²SCAN+rVV10 relaxation of a slab in our DFT code, 3 runs (80 to 206 atoms): 29 to 3,628 s each on 16 vCPUs (Intel Xeon).", "r²SCAN+rVV10 single point of a slab in our DFT code, 2 runs (80 to 206 atoms): 26 to 317 s each on 16 vCPUs (Intel Xeon).", "r²SCAN+rVV10 relaxation of a slab in our DFT code (126 atoms): 2,429 s on 16 vCPUs (Intel Xeon).", "r²SCAN+rVV10 single point of a slab in our DFT code (126 atoms): 421 s on 16 vCPUs (Intel Xeon)."]}